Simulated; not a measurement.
{"reaction": "Zr(CF3)4 → Zr(CF3)3 + CF3", "what": "Loss of CF3 from tetrakis(trifluoromethyl)zirconium as a radical, in the gas", "ligands": {"CF3": "trifluoromethyl"}, "about": "Each species is calculated as one uncharged molecule in vacuum, in its lowest form found, whatever its form in a real solid, liquid or vapour. Molecules are chosen to fill series, and some have never been made.", "series": ["Loss of CF3 from M(CF3)4 as a radical, in the gas", "Loss of X from ZrX4 as a radical, in the gas", "Loss of CF3 from Zr(CF3)Z3 as a radical, in the gas"], "method": {"program": "The DFT code, in Gaussian basis sets, with all electrons and scalar relativity (X2C).", "structures": "Shapes, conformers and spins were searched with the learned potential OrbMol-v2. The lowest few of each spin were then relaxed in PBE0-D3(BJ), which also gave the harmonic vibrations. That used x2c-TZVPPall on C and H, and the energies' basis on other atoms."}, "no_result": "No intact minimum of Zr(CF3)4 was found: in PBE0-D3(BJ) it rearranged as it relaxed, with 1 C–F bond broken. No intact minimum of Zr(CF3)3 was found: in PBE0-D3(BJ) it rearranged as it relaxed, with 2 C–F bonds broken.", "run_times": ["search over shapes, conformers and spins, with the learned potential OrbMol-v2, 3 runs (4 to 17 atoms): 13 to 78 s each on 4 vCPUs (AMD EPYC).", "PBE0-D3(BJ) relaxations and vibrations, in the DFT code (17 atoms): 453 s on 16 vCPUs (AMD EPYC).", "PBE0-D3(BJ) relaxations and vibrations, in the DFT code (13 atoms): 407 s on 8 vCPUs (AMD EPYC).", "PBE0-D3(BJ) relaxations and vibrations, in the DFT code (4 atoms): 25 s on 4 vCPUs (AMD EPYC).", "single points in four functionals, with PBE0's charges and bond orders, in the DFT code (4 atoms): 10 s on 4 vCPUs (AMD EPYC)."]}